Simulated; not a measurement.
{"formula": "BaSi2P2", "space_group": "P4_2mc", "property": "phonon spectrum", "method": {"name": "harmonic phonons by finite displacements in r²SCAN", "program": "The DFT code for the forces and phonopy 4.13 for the interpolation, with our own scripts for the force constants and sums", "known_error": "In our tests of r²SCAN on insulators without moments, the highest optical frequency at Γ, without any longitudinal shift, was typically 1.3% from the measured one (91 crystals) and the entropy at 298 K 1.2% (62), with nine in ten within about 6 and 4%, but one soft polar mode was 30% too low."}, "notes": ["The force constants are from frozen waves at 6 distinct wavevectors, on a superlattice that is at least 15 Å across.", "The LO–TO splitting is from Born charges and ε∞ found by perturbation theory with r²SCAN.", "The optical frequencies at Γ are without the shift of the longitudinal modes.", "The sums over the modes are given whether or not the crystal survives to each temperature, and leave out anharmonicity and thermal expansion.", "An instability between the calculated wavevectors could be missed, as could a weak one to a uniform strain.", "The Debye temperature is that of a Debye spectrum with the same mean frequency, and can lie far from the usual one, which rests on the sound waves.", "The dispersion's lines are in the reciprocal axes of the conventional cell, and run from Γ up to the wave that doubles the primitive cell. A point with * is interpolated, which is least sure for the lowest branches, and can make a real mode imaginary. At ζ = 0 the longitudinal modes have their shift for that direction."], "values": {"has_imaginary_modes": false, "highest_frequency_cm-1": 485, "optical_frequencies_at_gamma_cm-1": [54, 54, 62, 64, 64, 79, 92, 92, 95, 104, 110, 110, 142, 142, 145, 148, 153, 153, 174, 177, 177, 180, 200, 200, 208, 208, 208, 217, 225, 235, 235, 241, 241, 266, 275, 300, 319, 359, 359, 392, 392, 396, 415, 418, 440, 447, 447, 447, 449, 455, 455, 459, 467, 472, 474, 479, 479], "highest_longitudinal_frequency_at_gamma_cm-1": 480, "frequencies_at_zone_boundary_cm-1": {"X": [50, 53, 55, 55, 57, 62, 67, 72, 89, 93, 93, 96, 103, 109, 120, 133, 137, 148, 158, 160, 163, 170, 176, 182, 189, 192, 198, 208, 212, 214, 218, 220, 228, 231, 232, 236, 270, 286, 305, 313, 358, 381, 386, 388, 404, 404, 418, 440, 442, 447, 449, 453, 456, 459, 460, 460, 473, 477, 480, 483], "Z": [51, 51, 54, 54, 57, 57, 74, 74, 85, 85, 93, 93, 108, 108, 122, 122, 147, 147, 152, 152, 154, 154, 170, 170, 189, 189, 199, 199, 209, 209, 236, 236, 240, 240, 243, 243, 269, 269, 312, 312, 358, 358, 390, 390, 406, 406, 439, 439, 445, 445, 449, 449, 455, 455, 467, 467, 470, 470, 478, 478], "R": [54, 55, 56, 57, 60, 65, 70, 77, 84, 89, 93, 96, 104, 114, 125, 128, 134, 152, 155, 158, 161, 174, 175, 181, 192, 192, 198, 199, 207, 211, 218, 224, 230, 237, 238, 238, 268, 284, 309, 310, 356, 384, 385, 386, 400, 407, 418, 438, 445, 447, 449, 454, 457, 462, 462, 463, 473, 475, 478, 481], "M": [54, 54, 58, 59, 65, 65, 76, 76, 89, 89, 91, 97, 109, 124, 141, 141, 141, 143, 143, 159, 166, 166, 180, 186, 191, 197, 197, 202, 209, 209, 210, 224, 224, 225, 229, 239, 271, 295, 309, 309, 363, 383, 383, 391, 400, 400, 417, 420, 443, 450, 450, 454, 460, 460, 460, 463, 466, 476, 485, 485], "A": [57, 57, 65, 65, 70, 70, 74, 74, 88, 88, 89, 89, 123, 123, 137, 137, 144, 144, 147, 147, 176, 176, 178, 178, 194, 194, 201, 201, 205, 205, 220, 220, 229, 229, 234, 234, 278, 278, 308, 308, 381, 381, 382, 382, 399, 399, 418, 418, 449, 449, 451, 451, 462, 462, 465, 465, 471, 471, 482, 482]}, "dispersion_cm-1": {"(ζ, 0, 0)": {"ζ = 0": [0, 0, 0, 54, 54, 62, 64, 64, 79, 92, 95, 99, 104, 110, 119, 142, 143, 145, 148, 153, 156, 174, 177, 177, 180, 200, 205, 208, 208, 208, 217, 225, 235, 236, 241, 246, 266, 275, 300, 319, 359, 359, 392, 393, 396, 415, 418, 440, 447, 447, 447, 449, 455, 459, 467, 471, 472, 474, 479, 480], "ζ = 1/4*": [31, 35, 54, 54, 60, 62, 63, 69, 76, 92, 92, 102, 105, 107, 121, 130, 137, 146, 154, 157, 167, 174, 175, 178, 185, 199, 199, 207, 208, 213, 218, 222, 232, 233, 239, 239, 271, 278, 303, 316, 359, 370, 389, 390, 398, 413, 418, 441, 443, 446, 450, 451, 454, 458, 464, 466, 472, 476, 480, 482], "ζ = 1/2": [50, 53, 55, 55, 57, 62, 67, 72, 89, 93, 93, 96, 103, 109, 120, 133, 137, 148, 158, 160, 163, 170, 176, 182, 189, 192, 198, 208, 212, 214, 218, 220, 228, 231, 232, 236, 270, 286, 305, 313, 358, 381, 386, 388, 404, 404, 418, 440, 442, 447, 449, 453, 456, 459, 460, 460, 473, 477, 480, 483]}, "(ζ, ζ, 0)": {"ζ = 0": [0, 0, 0, 54, 54, 62, 64, 64, 79, 92, 95, 99, 104, 110, 119, 142, 143, 145, 148, 153, 156, 174, 177, 177, 180, 200, 205, 208, 208, 208, 217, 225, 235, 236, 241, 246, 266, 275, 300, 319, 359, 359, 392, 393, 396, 415, 418, 440, 447, 447, 447, 449, 455, 459, 467, 471, 472, 474, 479, 480], "ζ = 1/4*": [46, 49, 54, 55, 62, 66, 69, 72, 73, 91, 100, 102, 105, 110, 116, 128, 141, 143, 152, 166, 167, 175, 176, 177, 188, 193, 201, 207, 210, 215, 216, 219, 229, 230, 233, 242, 273, 280, 306, 313, 361, 373, 385, 391, 397, 410, 418, 435, 443, 451, 452, 452, 455, 456, 464, 465, 469, 476, 481, 483], "ζ = 1/2": [54, 54, 58, 59, 65, 65, 76, 76, 89, 89, 91, 97, 109, 124, 141, 141, 141, 143, 143, 159, 166, 166, 180, 186, 191, 197, 197, 202, 209, 209, 210, 224, 224, 225, 229, 239, 271, 295, 309, 309, 363, 383, 383, 391, 400, 400, 417, 420, 443, 450, 450, 454, 460, 460, 460, 463, 466, 476, 485, 485]}, "(0, 0, ζ)": {"ζ = 0": [0, 0, 0, 54, 54, 63, 64, 64, 79, 92, 92, 95, 110, 110, 116, 142, 142, 145, 148, 153, 153, 174, 177, 177, 180, 200, 200, 208, 208, 208, 225, 235, 235, 235, 241, 241, 266, 275, 300, 323, 359, 359, 392, 392, 396, 418, 424, 440, 447, 447, 447, 449, 455, 455, 462, 467, 472, 474, 479, 479], "ζ = 1/4*": [33, 33, 53, 54, 54, 62, 62, 67, 78, 92, 92, 94, 108, 108, 122, 135, 135, 149, 150, 150, 151, 172, 176, 184, 185, 185, 200, 200, 208, 209, 235, 235, 236, 237, 242, 242, 266, 274, 304, 320, 359, 359, 391, 391, 399, 414, 430, 442, 445, 448, 448, 448, 455, 455, 464, 468, 471, 472, 478, 478], "ζ = 1/2": [51, 51, 54, 54, 57, 57, 74, 74, 85, 85, 93, 93, 108, 108, 122, 122, 147, 147, 152, 152, 154, 154, 170, 170, 189, 189, 199, 199, 209, 209, 236, 236, 240, 240, 243, 243, 269, 269, 312, 312, 358, 358, 390, 390, 406, 406, 439, 439, 445, 445, 449, 449, 455, 455, 467, 467, 470, 470, 478, 478]}}, "density_of_states": {"bin_width_cm-1": 25, "percent_of_modes": [0, 1, 12, 6, 6, 6, 7, 8, 8, 7, 2, 1, 3, 0, 2, 5, 4, 5, 13, 4]}, "mean_frequency_cm-1": 251, "mean_frequency_by_element_cm-1": {"Ba": 78, "Si": 325, "P": 264}, "debye_temperature_of_the_mean_frequency_K": 482, "widest_gap_cm-1": 33, "branch_groups": [{"branches": 36, "range_cm-1": [0, 246], "kinetic_energy_percent": {"P": 41, "Ba": 33, "Si": 26}}, {"branches": 4, "range_cm-1": [266, 323], "kinetic_energy_percent": {"Si": 52, "P": 48}}, {"branches": 20, "range_cm-1": [356, 485], "kinetic_energy_percent": {"Si": 64, "P": 36}}], "zero_point_energy_meV_per_atom": 46.7, "vibrational_free_energy_meV_per_atom": {"50 K": 46, "100 K": 43, "200 K": 29, "298 K": 5, "600 K": -108, "1000 K": -316}, "vibrational_entropy_J_per_K_mol_atoms": {"50 K": 3.0, "100 K": 8.7, "200 K": 19.2, "298 K": 27.3, "600 K": 43.3, "1000 K": 55.7}, "isochoric_heat_capacity_J_per_K_mol_atoms": {"50 K": 5.4, "100 K": 11.5, "200 K": 18.6, "298 K": 21.5, "600 K": 24.0, "1000 K": 24.6}, "isochoric_specific_heat_at_298_K_J_per_g_K": 0.421, "mean_on_site_force_constant_N_per_m": {"Ba": 57, "Si": 204, "P": 153}, "rms_displacement_along_one_axis_at_298_K_Å": {"Ba": 0.108, "Si": 0.082, "P": 0.088}, "rms_displacement_along_one_axis_at_0_K_Å": {"Ba": 0.042, "Si": 0.049, "P": 0.051}, "rms_displacement_by_axis_at_298_K_Å": {"Ba": {"c": 0.103, "perpendicular to c": 0.11}, "Si": {"c": 0.081, "perpendicular to c": 0.082}, "P": {"c": 0.095, "perpendicular to c": 0.084}}}, "structure": {"cell": {"a": 7.509, "c": 8.347}, "sites": [["Ba", "2a", 0, 0, 0], ["Ba", "2c", 0, 0.5, 0.0302], ["Si", "4e", 0.1671, 0.5, 0.6136], ["Si", "4e", 0.3347, 0.5, 0.3704], ["P", "8f", 0.2382, 0.257, 0.7578]], "relaxed_in": "r²SCAN", "starting_structure": "a guess, made by putting other elements into another crystal's structure, and relaxing or resizing it with learned potentials"}, "ground_state": {"method": "r²SCAN", "program": "dft", "energy_above_hull_meV_per_atom": 0, "magnetic_order": "none"}, "notes_on_the_results": {"notes": ["The zone's boundary is listed only where a wave doubles the cell. The softest mode there has 93% of its kinetic energy on Ba, and moves the atoms mostly perpendicular to c. Ba moves furthest.", "The remaining notes are on the crystal's structure and ground state.", "At its size, the gap in r²SCAN is typically 20 to 40% too narrow, by our tests, and can be under half the real one."]}, "run_times": {"this_property": ["r²SCAN single point (20 atoms, 128 k-points): 34 s on 4 vCPUs (AMD EPYC).", "r²SCAN single point, 79 runs: from 15 s (20 atoms, 128 k-points) to 52 s (40 atoms, 4×4×4 k-mesh) on 16 vCPUs, summing to 45 min.", "r²SCAN DFPT permittivity and Born charges with their ground state (20 atoms, 48 k-points, further k-points of its own for the field's response): 55 s on 16 vCPUs (AMD EPYC).", "phonopy, phonon spectrum and thermal properties from given force constants (20 atoms): 3 s on 4 vCPUs (Intel Xeon).", "phonopy, phonon density of states from given force constants (20 atoms): 1 s on 4 vCPUs (Intel Xeon).", "phonopy, phonon dispersion from given force constants (20 atoms): 1 s on 4 vCPUs (Intel Xeon).", "Together these used 12 vCPU-hours."]}}